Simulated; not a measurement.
{"formula": "Sc2Mn3Si5", "space_group": "Ibam", "property": "magnetic ground state among collinear orders", "method": {"name": "r²SCAN", "program": "dft", "known_error": "On metals of V to Ni other than oxides and halides in our tests, it told rightly whether a magnet has a net moment or is an antiferromagnet in 82 of 96, made strong magnets' net moments 14% too large on average, and gave moments to 13 of 22 that have no magnetic order. Its competing phases and elements may have used any of our builds. Put on one zero, their energies agreed within 0.13 meV per atom in nine of ten, but about one magnetic run in fifty ended in another state."}, "notes": ["The moments are spins alone, and a site's is that within a sphere whose radius is about 0.4 of its atom's shortest bond.", "A label such as Mn1 counts that element's sites, in the structure's order.", "The polarisation is averaged over about 0.1 eV.", "Moments that are too large can reverse the polarisation's sign, as they do in iron.", "In our tests r²SCAN made most magnetic metals' net moments too large, a few by over half. A weak moment can be several times too large, and even a large one may not be real."], "caution": "Some of these results are doubtful; see the notes after them.", "values": {"magnetic_order": "ferrimagnetic", "kind_of_order_is_decided_in_this_method": true, "net_moment_μB_per_formula_unit": 0.64, "magnetisation_T": 0.052, "site_moments_μB": {"Sc": -0.07, "Mn1": -2.01, "Mn2": 1.46, "Si1": -0.04}, "spin_polarisation_at_fermi_level_percent": 1, "list_of_orders": [{"order": "the ground state's order (spins opposed in none of the Mn1–Mn1 pairs at 2.59 Å, none of the Mn2–Mn2 pairs at 2.97 Å, none at 3.83 Å, all of the Mn1–Mn2 pairs at 4.43 Å and all at 4.45 Å)", "energy_meV_per_magnetic_atom": -33}, {"order": "spins opposed in none of the Mn1–Mn1 pairs at 2.59 Å, none of the Mn2–Mn2 pairs at 2.97 Å, none at 3.83 Å, none of the Mn1–Mn2 pairs at 4.43 Å and all at 4.45 Å", "energy_meV_per_magnetic_atom": -20}, {"order": "spins opposed in none of the Mn1–Mn1 pairs at 2.59 Å, half of the Mn2–Mn2 pairs at 2.97 Å, half at 3.83 Å, 3/4 of the Mn1–Mn2 pairs at 4.43 Å and 3/4 at 4.45 Å", "energy_meV_per_magnetic_atom": -7.3}, {"order": "parallel spins", "energy_meV_per_magnetic_atom": 0}, {"order": "spins opposed in all of the Mn1–Mn1 pairs at 2.59 Å, none of the Mn2–Mn2 pairs at 2.97 Å, all at 3.83 Å, half of the Mn1–Mn2 pairs at 4.43 Å and half at 4.45 Å", "energy_meV_per_magnetic_atom": 72}]}, "structure": {"cell": {"a": 9.185, "b": 11.914, "c": 5.211}, "sites": [["Sc", "8j", 0.234, 0.3568, 0], ["Mn", "4a", 0, 0, 0.25], ["Mn", "8j", 0.0794, 0.6483, 0], ["Si", "4b", 0.5, 0, 0.25], ["Si", "8g", 0, 0.2043, 0.25], ["Si", "8j", 0.1854, 0.0917, 0]], "relaxed_in": "r²SCAN", "starting_structure": "a guess, made by putting other elements into another crystal's structure, and relaxing or resizing it with learned potentials"}, "ground_state": {"method": "r²SCAN", "program": "dft", "energy_above_hull_meV_per_atom": 38}, "notes_on_the_results": {"notes": ["By their coarse meshes of k-points, the list's energies can be several meV off.", "Spins are parallel out to 4.39 Å, and opposed in all of the Mn1–Mn2 pairs at 4.45 Å and in none of the Mn2–Mn2 pairs at 4.74 Å.", "This is the lowest state found from 24 collinear starts. The list's distances and energies, per Mn, are from rougher runs with fewer k-points, on the structure relaxed from parallel spins. With the two compared states relaxed and with the full k-points, this state lies 37 meV per Mn below parallel spins. The list leaves out further states, from −3.0 up."]}}